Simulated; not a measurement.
{"material": "R-3m KPrTe₂(10-11) on F-43m InAs(110)", "family": "junctions of semiconductors and insulators", "design": {"substrate": "InAs", "film": "KPrTe2", "fit": 1}, "method": "One abrupt interface between two stoichiometric slabs in vacuum, at 0 K, with the film strained to the substrate. Indices are on the axes of each space group's standard setting. Each crystal was relaxed beforehand in r²SCAN+rVV10 in VASP. The learned potential PET-MAD ranked its faces and endings, and with D3 chose the arrangement, and but for magnetic metals and some other magnets set the film's thinning and inner displacements and each slab's far face, which DFT holds as they are. r²SCAN+rVV10 in our DFT code (PAW, 480 eV, dipole correction) relaxed up to 6 Å on each side of the interface, and the same atoms of each slab alone, for up to three pairs of endings. The values are those of the pair with the highest work of separation less the cost of its two cuts, which is the potential's less what the bare slabs gain in DFT. Band edges are those of the unstrained bulk crystals in HSE06, plus any spin–orbit shift from r²SCAN in VASP, lined up by the atoms' potentials in each slab's middle, and followed to the interface along any field there.", "check_against_measurements": {"summary": "The valence offsets were compared with published measurements on 103 pairs, whatever face was measured, and the conduction offsets on 40, many of them derived from measured gaps. They were 0.91 and 0.93 eV off (root mean square). Half of the valence offsets were within 0.38 eV, but 19 missed by over 1 eV, and the worst by 3.9 eV. Sorted afterwards, those with a face that is said to be made neutral by a partly filled plane, or with a warning of a field, did no better than predicting no change, and those with a gap of over 6 eV were about 1.2 eV off. The work and the dipole are unchecked. About a fifth of the library was added after this comparison: most of its magnets, ordered alloys and semimetals, every crystal of over 24 atoms, and those with Pr, Nd or a noble gas.", "properties": {"valence offset": {"bar": "missed, with a mean error in a change of 0.92 eV, against a bar of 0.35 and 1.76 for predicting no change", "least_change_taken_as_resolved": "0.95 eV"}, "conduction offset": {"bar": "missed, with a mean error in a change of 0.70 eV, against a bar of 0.35 and 1.42 for predicting no change", "least_change_taken_as_resolved": "0.95 eV"}}}, "known_limit": "Our DFT code often warns that a k-mesh, which is shifted off Γ, lacks the crystal's symmetry. For 107 bulk crystals with that warning, the HSE06 gaps were within 0.1 eV of VASP's. Its effect on the slabs is untested.", "warnings": ["The 4f electrons of Pr are held in the core, as for a trivalent atom, by pslibrary's PAW files with an added f projector that was set by agreement with VASP.", "In real KPrTe₂, 4f levels can lie inside this gap, which may then be narrower, and neither code has them.", "Nothing tests how far the two crystals would react in time, or whether this interface could be grown. Other faces, endings or oxygen contents can give very different values."], "caution": "Some of these results are doubtful; see the notes after them.", "substrate": {"formula": "InAs", "space_group": "F-43m", "lattice_lengths_A": [6.088, 6.088, 6.088], "face": "(110)", "cells_in_the_ending": 1, "outer_planes_before_relaxing": "InAs, InAs at 2.2 Å", "on_the_relaxed_bare_face": "each element's outermost atom lies at a depth of 0.0 Å for As and 0.7 Å for In", "hse06_gap_eV": 0.29, "r2scan_rvv10_gap_without_spin_orbit_coupling_eV": 0.12, "spin_orbit_coupling_included": true, "bare_ionisation_energy_eV": 5.13, "bare_electron_affinity_eV": 4.84}, "film": {"formula": "KPrTe2", "space_group": "R-3m", "lattice_lengths_A": [4.626, 4.626, 24.361], "face": "(10-11)", "cells_in_the_ending": 2, "outer_planes_before_relaxing": "K, Te₂ at 0.9 Å, Pr₂ at 2.0 Å", "on_the_relaxed_bare_face": "each element's outermost atom lies at a depth of 0.0 Å for K, 0.8 Å for Te and 2.0 Å for Pr", "note": "The lattice lengths are the unstrained crystal's, and the bare levels the strained film's.", "hse06_gap_eV": 1.6, "r2scan_rvv10_gap_without_spin_orbit_coupling_eV": 1.53, "spin_orbit_coupling_included": true, "bare_ionisation_energy_eV": 4.48, "bare_electron_affinity_eV": 2.88}, "fit": "4 cells of KPrTe₂(10-11) on 6 of InAs(110), with [01-1-1] along [1-10], in 157.2 Å² and 228 atoms; the film is strained by +3.9% and −0.6% in the plane and −0.8% along its normal", "values": {"valence_offset_eV": -0.28, "conduction_offset_eV": 1.03, "work_of_separation_J_per_m2": 0.37, "shortest_distance_across_A": 2.88, "interface_dipole_eV": -0.92, "alignment": "straddling (type I), with the lower conduction edge in InAs and the higher valence edge in InAs"}, "standard_errors": {}, "definitions": {"valence_offset_eV": "The film's valence edge less the substrate's.", "conduction_offset_eV": "The film's conduction edge less the substrate's.", "work_of_separation_J_per_m2": "The energy to part the interface into two relaxed slabs, with the film still strained.", "shortest_distance_across_A": "The shortest distance between an atom of the substrate and one of the film.", "interface_dipole_eV": "How far joining raises the film's levels against the substrate's, from where a common vacuum level puts them."}, "search": ["the learned potential PET-MAD, with D3's dispersion, relaxed 32 placings, and has a work of separation of 0.44 J/m² for this one", "InAs ends, before relaxing and in one cell of its face, in InAs, InAs at 2.2 Å", "KPrTe₂(10-11) is made neutral by a partly filled outer plane, and ends, before relaxing and in 2 cells of its face, in K, Te₂ at 0.9 Å, Pr₂ at 2.0 Å", "the potential has no spin, and was given La in place of Pr"], "other_endings": [], "bonding": "shortest distance across 2.88 Å (Te–In, the film's atom first); contacts within 1.17 times their covalent radii and 0.7 Å of both atoms' shortest: Te–In 1.9 per nm² at 2.88–2.94 Å, Pr–As 1.9 per nm² at 3.16–3.49 Å, K–As 2.5 per nm² at 3.18–3.74 Å, K–In 1.3 per nm² at 3.51–3.86 Å", "structure": {"cell_A": [[-8.609, 0.0, 0.0], [-4.305, -18.263, 0.0], [0.0, 0.0, 60.48]], "symbols": "In As In As In As In As In As In As In As In As In As In As In As In As In As In As In As In As In As In As In As In As In As In As In As In As In As In As In As In As In As In As In As In As In As In As In As In As In As In As In As In As In As In As In As In As In As In As In As In As In As In As In As In As In As In As In As In As In As In As In As In As In As In As In As In As In As In As K Te Te Pr Pr Te Te K K Te Te Pr Pr Te Te K K Te Te Pr Pr Te Te K K Te Te Pr Pr Te Te K K Te Te Pr Pr Te Te K K Te Te Pr Pr Te Te K K Te Te Pr Pr Te Te K K Te Te Pr Pr Te Te K K Te Te Pr Pr Te Te K K Te Te Pr Pr Te Te K K Te Te Pr Pr Te Te K K Te Te Pr Pr Te Te K", "substrate_atoms": 132, "positions_from_the_learned_potential_A": [[-8.61, -11.74, 7.67], [-6.45, -10.45, 6.94], [-6.45, -9.14, 9.25], [-8.6, -7.62, 9.37], [-8.61, -12.15, 11.53], [-6.45, -10.62, 11.47], [-6.46, -9.13, 13.64], [-8.61, -7.61, 13.64], [-4.3, -6.09, 15.8], [-6.46, -10.65, 15.8], [-6.46, -9.13, 17.95], [-4.3, -7.61, 17.95], [-8.61, -12.18, 20.1], [-6.46, -10.65, 20.1], [-6.46, -9.13, 22.25], [-8.61, -7.61, 22.25], [-8.61, -12.14, 24.35], [-6.47, -10.6, 24.47], [-6.5, -9.05, 26.62], [-8.62, -7.54, 26.82], [-8.88, -12.05, 28.3], [-6.51, -10.9, 28.61], [-8.61, -5.65, 7.67], [-6.45, -4.37, 6.94], [-6.45, -3.05, 9.25], [-8.6, -1.53, 9.37], [-8.61, -6.07, 11.53], [-6.45, -4.53, 11.47], [-6.46, -3.04, 13.64], [-8.61, -1.52, 13.64], [-4.3, -0.0, 15.8], [-6.46, -4.57, 15.8], [-6.46, -3.04, 17.95], [-4.3, -1.52, 17.95], [-8.61, -6.09, 20.1], [-6.46, -4.57, 20.1], [-6.46, -3.04, 22.25], [-8.61, -1.52, 22.25], [-8.63, -6.15, 24.45], [-6.48, -4.61, 24.42], [-6.42, -2.9, 26.41], [-8.59, -1.46, 26.53], [-8.27, -5.51, 28.6], [-6.12, -3.99, 28.78], [-4.3, -11.74, 7.67], [-10.76, -10.45, 6.94], [-10.75, -9.14, 9.25], [-4.3, -7.62, 9.37], [-4.3, -12.15, 11.53], [-10.76, -10.62, 11.47], [-2.15, -9.13, 13.64], [-4.3, -7.61, 13.64], [-8.61, -6.09, 15.8], [-10.76, -10.65, 15.8], [-2.15, -9.13, 17.95], [-8.61, -7.61, 17.95], [-4.3, -12.18, 20.1], [-10.76, -10.65, 20.1], [-2.15, -9.13, 22.25], [-4.3, -7.61, 22.25], [-4.32, -12.12, 24.34], [-10.75, -10.6, 24.5], [-2.18, -9.18, 26.74], [-4.3, -7.61, 26.63], [-4.38, -12.55, 28.53], [-11.03, -10.81, 29.02], [-4.3, -5.65, 7.67], [-2.15, -4.37, 6.94], [-2.14, -3.05, 9.25], [-4.3, -1.53, 9.37], [-4.3, -6.07, 11.53], [-2.15, -4.53, 11.47], [-2.15, -3.04, 13.64], [-4.3, -1.52, 13.64], [-0.0, -0.0, 15.8], [-2.15, -4.57, 15.8], [-2.15, -3.04, 17.95], [-8.61, -1.52, 17.95], [-4.3, -6.09, 20.1], [-2.15, -4.57, 20.1], [-2.15, -3.04, 22.25], [-4.3, -1.52, 22.25], [-4.3, -6.09, 24.38], [-2.14, -4.59, 24.42], [-2.04, -3.07, 26.56], [-4.21, -1.54, 26.36], [-4.11, -5.52, 28.17], [-1.97, -4.32, 28.91], [-8.61, -17.83, 7.67], [-6.45, -16.54, 6.94], [-6.45, -15.23, 9.25], [-8.6, -13.71, 9.37], [-8.61, -18.24, 11.53], [-6.45, -16.71, 11.47], [-6.46, -15.22, 13.64], [-8.61, -13.7, 13.64], [-4.3, -12.18, 15.8], [-6.46, -16.74, 15.8], [-6.46, -15.22, 17.95], [-4.3, -13.7, 17.95], [-4.3, 0.0, 20.1], [-6.46, -16.74, 20.1], [-6.46, -15.22, 22.25], [-8.61, -13.7, 22.25], [-8.56, -18.2, 24.28], [-6.44, -16.71, 24.4], [-6.5, -15.38, 26.65], [-8.63, -13.79, 26.45], [-8.73, -17.83, 27.98], [-6.65, -16.64, 28.95], [-4.3, -17.83, 7.67], [-10.76, -16.54, 6.94], [-10.75, -15.23, 9.25], [-4.3, -13.71, 9.37], [-4.3, -18.24, 11.53], [-10.76, -16.71, 11.47], [-10.76, -15.22, 13.64], [-4.3, -13.7, 13.64], [-8.61, -12.18, 15.8], [-10.76, -16.74, 15.8], [-10.76, -15.22, 17.95], [-8.61, -13.7, 17.95], [0.0, 0.0, 20.1], [-10.76, -16.74, 20.1], [-10.76, -15.22, 22.25], [-4.3, -13.7, 22.25], [-4.31, -18.25, 24.36], [-10.75, -16.76, 24.38], [-10.82, -15.25, 26.51], [-4.39, -13.84, 26.34], [-4.41, -18.0, 28.52], [-10.81, -16.55, 28.8], [-5.58, -7.8, 53.54], [-7.28, -10.63, 52.77], [-8.42, -6.15, 52.81], [-1.94, -4.18, 51.63], [-9.51, -8.81, 51.55], [-3.51, -7.01, 50.76], [-10.98, -11.59, 50.72], [-5.4, -10.09, 49.79], [-6.5, -5.45, 49.83], [-7.3, -13.07, 48.7], [-8.36, -8.48, 48.67], [-2.3, -6.69, 47.73], [-9.83, -11.26, 47.73], [-3.7, -9.5, 46.72], [-4.78, -4.94, 46.72], [-5.58, -12.49, 45.77], [-6.66, -7.92, 45.77], [-9.6, -6.34, 44.82], [-8.53, -10.91, 44.82], [-2.4, -9.16, 43.81], [-3.48, -4.59, 43.81], [-3.8, -11.97, 42.8], [-4.88, -7.4, 42.8], [-7.83, -5.82, 41.85], [-6.76, -10.39, 41.85], [-9.7, -8.81, 40.9], [-2.17, -4.24, 40.9], [-11.11, -11.62, 39.89], [-3.58, -7.05, 39.89], [-6.05, -5.3, 38.88], [-4.98, -9.86, 38.88], [-7.93, -8.28, 37.93], [-6.85, -12.85, 37.93], [-9.8, -11.27, 36.98], [-2.27, -6.7, 36.98], [-4.75, -4.95, 35.97], [-3.68, -9.52, 35.97], [-6.19, -7.73, 34.99], [-4.99, -12.23, 34.82], [-8.04, -10.8, 34.02], [-9.29, -6.02, 34.19], [-3.62, -4.53, 32.88], [-2.31, -8.95, 33.09], [-4.92, -7.32, 32.21], [-3.43, -11.78, 32.03], [-6.13, -10.08, 31.08], [-7.64, -5.96, 31.42], [-9.08, -8.64, 30.19], [-12.03, -16.93, 53.54], [-0.82, -1.5, 52.77], [-6.27, -15.28, 52.81], [-8.4, -13.31, 51.63], [-7.36, -17.94, 51.55], [-9.97, -16.15, 50.76], [-4.52, -2.45, 50.72], [-7.55, -0.96, 49.79], [-4.35, -14.58, 49.83], [-9.45, -3.94, 48.7], [-6.21, -17.61, 48.67], [-8.76, -15.83, 47.73], [-3.38, -2.13, 47.73], [-5.86, -0.37, 46.72], [-11.24, -14.07, 46.72], [-7.73, -3.36, 45.77], [-4.5, -17.05, 45.77], [-7.45, -15.47, 44.82], [-2.07, -1.78, 44.82], [-4.55, -0.03, 43.81], [-9.93, -13.72, 43.81], [-5.96, -2.84, 42.8], [-11.34, -16.53, 42.8], [-5.68, -14.95, 41.85], [-0.3, -1.25, 41.85], [-7.55, -17.94, 40.9], [-8.63, -13.37, 40.9], [-4.65, -2.49, 39.89], [-10.03, -16.19, 39.89], [-3.9, -14.43, 38.88], [-7.13, -0.73, 38.88], [-5.78, -17.42, 37.93], [-9.01, -3.72, 37.93], [-3.35, -2.14, 36.98], [-8.73, -15.84, 36.98], [-11.21, -14.08, 35.97], [-5.83, -0.39, 35.97], [-3.96, -16.8, 34.84], [-7.3, -3.17, 34.99], [-1.64, -1.51, 34.07], [-6.87, -15.37, 33.57], [-9.78, -13.74, 33.02], [-4.67, -0.24, 32.88], [-11.21, -16.44, 31.88], [-6.33, -3.03, 31.99], [-8.5, -0.95, 31.14], [-4.79, -14.26, 30.77], [-3.0, -1.68, 30.27]], "relaxed_positions_A": [[-8.61, -11.74, 7.67], [-6.45, -10.45, 6.94], [-6.45, -9.14, 9.25], [-8.6, -7.62, 9.37], [-8.61, -12.15, 11.53], [-6.45, -10.62, 11.47], [-6.46, -9.13, 13.64], [-8.61, -7.61, 13.64], [-4.3, -6.09, 15.8], [-6.46, -10.65, 15.8], [-6.46, -9.13, 17.95], [-4.3, -7.61, 17.95], [-8.61, -12.18, 20.1], [-6.46, -10.65, 20.1], [-6.46, -9.13, 22.25], [-8.61, -7.61, 22.25], [-8.63, -12.15, 24.37], [-6.47, -10.63, 24.38], [-6.59, -9.21, 26.6], [-8.63, -7.52, 26.79], [-8.84, -11.94, 28.12], [-6.68, -10.67, 28.74], [-8.61, -5.65, 7.67], [-6.45, -4.37, 6.94], [-6.45, -3.05, 9.25], [-8.6, -1.53, 9.37], [-8.61, -6.07, 11.53], [-6.45, -4.53, 11.47], [-6.46, -3.04, 13.64], [-8.61, -1.52, 13.64], [-4.3, 0.0, 15.8], [-6.46, -4.57, 15.8], [-6.46, -3.04, 17.95], [-4.3, -1.52, 17.95], [-8.61, -6.09, 20.1], [-6.46, -4.57, 20.1], [-6.46, -3.04, 22.25], [-8.61, -1.52, 22.25], [-8.64, -6.14, 24.47], [-6.49, -4.58, 24.42], [-6.38, -2.9, 26.46], [-8.58, -1.47, 26.56], [-8.27, -5.55, 28.64], [-6.13, -4.01, 28.81], [-4.3, -11.74, 7.67], [-10.76, -10.45, 6.94], [-10.75, -9.14, 9.25], [-4.3, -7.62, 9.37], [-4.3, -12.15, 11.53], [-10.76, -10.62, 11.47], [-2.15, -9.13, 13.64], [-4.3, -7.61, 13.64], [-8.61, -6.09, 15.8], [-10.76, -10.65, 15.8], [-2.15, -9.13, 17.95], [-8.61, -7.61, 17.95], [-4.3, -12.18, 20.1], [-10.76, -10.65, 20.1], [-2.15, -9.13, 22.25], [-4.3, -7.61, 22.25], [-4.3, -12.13, 24.38], [-10.76, -10.57, 24.51], [-2.21, -9.14, 26.82], [-4.39, -7.65, 26.6], [-4.57, -12.27, 28.61], [-11.01, -10.76, 29.01], [-4.3, -5.65, 7.67], [-2.15, -4.37, 6.94], [-2.14, -3.05, 9.25], [-4.3, -1.53, 9.37], [-4.3, -6.07, 11.53], [-2.15, -4.53, 11.47], [-2.15, -3.04, 13.64], [-4.3, -1.52, 13.64], [0.0, 0.0, 15.8], [-2.15, -4.57, 15.8], [-2.15, -3.04, 17.95], [-8.61, -1.52, 17.95], [-4.3, -6.09, 20.1], [-2.15, -4.57, 20.1], [-2.15, -3.04, 22.25], [-4.3, -1.52, 22.25], [-4.32, -6.1, 24.41], [-2.16, -4.57, 24.41], [-2.04, -3.09, 26.59], [-4.18, -1.51, 26.41], [-4.17, -5.6, 28.18], [-2.01, -4.39, 28.91], [-8.61, -17.83, 7.67], [-6.45, -16.54, 6.94], [-6.45, -15.23, 9.25], [-8.6, -13.71, 9.37], [-8.61, -18.24, 11.53], [-6.45, -16.71, 11.47], [-6.46, -15.22, 13.64], [-8.61, -13.7, 13.64], [-4.3, -12.18, 15.8], [-6.46, -16.74, 15.8], [-6.46, -15.22, 17.95], [-4.3, -13.7, 17.95], [-4.3, 0.0, 20.1], [-6.46, -16.74, 20.1], [-6.46, -15.22, 22.25], [-8.61, -13.7, 22.25], [-8.58, -18.19, 24.32], [-6.44, -16.71, 24.4], [-6.5, -15.32, 26.65], [-8.69, -13.84, 26.4], [-8.68, -17.79, 28.06], [-6.58, -16.59, 28.96], [-4.3, -17.83, 7.67], [-10.76, -16.54, 6.94], [-10.75, -15.23, 9.25], [-4.3, -13.71, 9.37], [-4.3, -18.24, 11.53], [-10.76, -16.71, 11.47], [-10.76, -15.22, 13.64], [-4.3, -13.7, 13.64], [-8.61, -12.18, 15.8], [-10.76, -16.74, 15.8], [-10.76, -15.22, 17.95], [-8.61, -13.7, 17.95], [0.0, 0.0, 20.1], [-10.76, -16.74, 20.1], [-10.76, -15.22, 22.25], [-4.3, -13.7, 22.25], [-4.33, -18.26, 24.38], [-10.79, -16.75, 24.41], [-10.9, -15.22, 26.57], [-4.42, -13.73, 26.46], [-4.37, -18.02, 28.57], [-10.8, -16.54, 28.85], [-5.55, -7.72, 53.6], [-7.25, -10.55, 52.83], [-8.39, -6.07, 52.88], [-1.91, -4.1, 51.7], [-9.48, -8.73, 51.61], [-3.48, -6.93, 50.83], [-10.95, -11.5, 50.78], [-5.37, -10.01, 49.85], [-6.48, -5.37, 49.89], [-7.27, -12.99, 48.76], [-8.33, -8.4, 48.73], [-2.27, -6.61, 47.8], [-9.81, -11.18, 47.8], [-3.67, -9.42, 46.79], [-4.75, -4.86, 46.79], [-5.55, -12.41, 45.84], [-6.63, -7.84, 45.84], [-9.57, -6.26, 44.89], [-8.5, -10.83, 44.89], [-2.37, -9.08, 43.87], [-3.45, -4.51, 43.87], [-3.77, -11.89, 42.86], [-4.85, -7.32, 42.86], [-7.8, -5.74, 41.91], [-6.73, -10.31, 41.91], [-9.67, -8.73, 40.96], [-2.14, -4.16, 40.96], [-11.08, -11.54, 39.95], [-3.55, -6.97, 39.95], [-6.03, -5.22, 38.94], [-4.95, -9.78, 38.94], [-7.9, -8.2, 37.99], [-6.83, -12.77, 37.99], [-9.77, -11.19, 37.04], [-2.24, -6.62, 37.04], [-4.72, -4.87, 36.03], [-3.65, -9.44, 36.03], [-6.14, -7.58, 35.21], [-4.93, -12.19, 35.02], [-7.97, -10.74, 34.21], [-9.23, -5.92, 34.25], [-3.59, -4.38, 33.02], [-2.15, -8.86, 33.26], [-4.84, -7.3, 32.45], [-3.42, -11.62, 32.23], [-5.92, -9.98, 31.72], [-7.55, -5.92, 31.47], [-8.81, -8.81, 30.38], [-12.0, -16.85, 53.6], [-0.79, -1.42, 52.83], [-6.24, -15.2, 52.88], [-8.37, -13.23, 51.7], [-7.33, -17.86, 51.61], [-9.94, -16.07, 50.83], [-4.49, -2.37, 50.78], [-7.52, -0.88, 49.85], [-4.32, -14.5, 49.89], [-9.42, -3.86, 48.76], [-6.18, -17.53, 48.73], [-8.73, -15.75, 47.8], [-3.35, -2.05, 47.8], [-5.83, -0.29, 46.79], [-11.21, -13.99, 46.79], [-7.7, -3.28, 45.84], [-4.47, -16.97, 45.84], [-7.42, -15.39, 44.89], [-2.04, -1.7, 44.89], [-4.52, 0.05, 43.87], [-9.91, -13.64, 43.87], [-5.93, -2.76, 42.86], [-11.31, -16.45, 42.86], [-5.65, -14.87, 41.91], [-0.27, -1.17, 41.91], [-7.52, -17.86, 40.96], [-8.6, -13.29, 40.96], [-4.62, -2.41, 39.95], [-10.01, -16.11, 39.95], [-3.87, -14.35, 38.94], [-7.1, -0.65, 38.94], [-5.75, -17.34, 37.99], [-8.98, -3.64, 37.99], [-3.32, -2.06, 37.04], [-8.7, -15.75, 37.04], [-11.18, -14.0, 36.03], [-5.8, -0.31, 36.03], [-3.91, -16.72, 34.9], [-7.26, -3.07, 35.06], [-1.62, -1.41, 34.13], [-6.81, -15.26, 33.6], [-9.75, -13.67, 33.15], [-4.68, -0.14, 32.93], [-11.2, -16.27, 31.98], [-6.3, -2.99, 32.09], [-8.44, -0.85, 31.22], [-4.72, -14.12, 30.83], [-2.94, -1.73, 30.38]], "largest_force_eV_per_A": 0.032}, "notes_on_the_results": {"warnings": ["r²SCAN all but closes InAs's gap, so its edges are less sure.", "KPrTe₂'s bare levels, and so the dipole, are those of its partly filled plane, and may be far from a real surface's. So may the line-up, where the crystals hardly bond.", "The joined cell has rearranged, moving an atom of K in KPrTe₂ by 2.3 Å, and another search could end elsewhere."]}, "run_times": ["structure search with the learned potential PET-MAD and D3 (228 atoms): 532 s on 16 vCPUs (AMD EPYC).", "r²SCAN+rVV10 potentials and edges of a bulk crystal in our DFT code, 2 runs (2 to 4 atoms): 4 to 7 s each on 16 vCPUs (AMD EPYC, Intel Xeon).", "HSE06 band edges of a bulk crystal in our DFT code (2 atoms): 6 s on 16 vCPUs (AMD EPYC).", "HSE06 band edges of a bulk crystal in our DFT code (4 atoms): 36 s on 16 vCPUs (AMD EPYC).", "r²SCAN+rVV10 relaxation of a slab in our DFT code (228 atoms): 1,852 s on 60 vCPUs (Intel Xeon).", "r²SCAN+rVV10 single point of a slab in our DFT code (228 atoms): 514 s on 60 vCPUs (Intel Xeon).", "r²SCAN+rVV10 relaxation of a slab in our DFT code, 2 runs (96 to 132 atoms): 224 to 290 s each on 16 vCPUs (AMD EPYC, Intel Xeon).", "r²SCAN+rVV10 single point of a slab in our DFT code, 2 runs (96 to 132 atoms): 116 to 199 s each on 16 vCPUs (AMD EPYC, Intel Xeon).", "r²SCAN+rVV10 relaxation of a slab in our DFT code, with no result as it stopped with an error, 2 runs: 329 to 386 s each on 16 vCPUs (Intel Xeon)."]}